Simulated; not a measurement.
{"reaction": "MoOF4 + SiCl3 → MoOF3 + SiCl3F", "what": "Abstraction in the gas: SiCl3 takes F from Mo.", "about": "One reaction of two uncharged molecules in the gas. The first is a precursor for atomic layer or chemical vapour deposition, a fragment of one or the product of its earlier exchanges, and the other a co-reactant, etchant, by-product or radical that it may meet. Such reactions run where doses overlap, and are only analogues of those on a surface. The reaction was listed by rule, so the same pair may react faster in another way, and its molecules may never have been made. Each is taken as a monomer, though some, such as BH3 and many of Al's, dimerise. Formulas show which atoms are joined, and no multiple bonds.", "method": {"program": "PySCF 2.15.1, in Gaussian basis sets with density fitting. Elements beyond Kr have scalar-relativistic core potentials, and lighter ones no relativity.", "search": "The learned potential OrbMol-v2 searched each molecule's shapes, conformers and spins. It sought the path from random guesses with the bonds half made, and by drawing the free molecules together, and followed each saddle down on both sides. Isomers of one complex are taken to interconvert freely.", "structures": "The lowest few forms of each molecule and the lowest path's saddles were relaxed in ωB97X-D3(BJ), in def2-TZVP with def2-SVP on C and H. So were that path's intermediates, and the reactants' complex and the deepest one where the potential binds them by over 34 kJ/mol, in one whole spin. That functional also gave the harmonic vibrations (by finite differences), the dipoles, the Mayer bond orders and the Hirshfeld charges, whose free atoms are spherical, spin-restricted Hartree–Fock ones.", "energies": "Single points on those structures in def2-TZVPD, with no counterpoise correction. ωB97M-V is the main method, and each molecule has the spin that is lowest in it. Open shells are unrestricted, and so is a singlet saddle, pair's complex or molecule with a partly filled d shell, where ωB97X-D3(BJ) finds that lower. Those states were tested for stability only in that functional, from which the others start. The d⁰ molecules of Cr, Ru and Os were tested too, unless a doubt says otherwise, but are taken as open shells only where all four functionals prefer that by 8 kJ/mol or more, since exact exchange favours it. Other singlet molecules are restricted and untested. r²SCAN has no exact exchange, and usually puts barriers too low. Spin–orbit coupling is left out, but for the levels of free O, OH and halogen atoms, which are from separate first-order PBE0 runs in our DFT code.", "CCSD(T)": "On restricted Hartree–Fock orbitals with a frozen core, in def2-TZVPP, plus MP2's change on going to def2-QZVPP. It isn't extrapolated to a complete basis. Transition metals' outer s and p shells, and the d shells of Ga to Br and In to I, are correlated in these valence bases with no counterpoise correction, which overbinds their saddles and complexes (by up to 26 kJ/mol, or 39%, in a few tests in MP2).", "thermal_terms": "Ideal gases at 1 bar, of rigid rotors with unscaled harmonic vibrations, each in one conformer. The entropy of modes under about 100 cm⁻¹ is damped by Grimme's formula. All the methods share these terms.", "rates": "Transition-state theory from the free reactants over each saddle, with Eckart's tunnelling. That is in series with their meeting, as hard spheres 5 Å across, and with the products' parting, by detailed balance with such a meeting (or for a single product, with its falling apart at kT/h). They're forward rates, in the limit of high pressure, with any complex in a steady state. An error of 10 kJ/mol changes one eightfold at 300 °C. The shared entropies' error can be tenfold too, and isn't in the spread."}, "known_errors": ["Against measurements on small molecules, ωB97M-V missed three of our five marks. Its reaction enthalpies are off by 7 kJ/mol on average (8%) in 27 cases with no transition metal, which passed, and by 20 (24%) in 14 with one, which missed. Its 16 rates of abstraction are off threefold on average, which passed. Its 12 other rates are off twentyfold, and their changes between like cases by 106%, which missed. The worst are its only two of transition metals: Ti(NMe2)4 with NH3 is ten million times too slow, for no known reason, and Fe(CO)4 with H2, which changes spin, 20,000 times too fast. Its 20 activation energies are off by 7 kJ/mol (42%), which missed. In that order CCSD(T), which lacks that Ti case, is off by 6%, 16%, elevenfold, eightfold and 21%. Four more cases have no calculated rate. Nearly all the rates are of silanes and germanes, and none is of Mo, W, Ru, Rh or Ir, nor of an exchange between centres, a silylation, an addition to an oxo or a transfer of O.", "In 47 random cases with a rate, most of them small, a separate search from other random starts gave one over ten times higher in 1 (2%), by 300,000 times, and over ten times lower in 2.", "DFT refines only the potential's lowest saddle for a stage, unless that fails. "], "molecules": {"MoOF4": {"spin": "singlet", "reacting_bonds": ["Mo–F 1.84 Å, order 0.90"], "charges_e": ["Mo +1.13"], "dipole_D": 0.24, "symmetry_number": 4}, "SiCl3": {"spin": "doublet", "dipole_D": 0.59, "symmetry_number": 3}, "MoOF3": {"spin": "doublet", "charges_e": ["Mo +1.05"], "dipole_D": 1.41, "symmetry_number": 1}, "SiCl3F": {"spin": "singlet", "reacting_bonds": ["Si–F 1.58 Å, order 1.18"], "charges_e": ["Si +0.42"], "dipole_D": 0.54, "symmetry_number": 3}}, "reaction_enthalpy_at_298_K_kJ_mol": {"ωB97M-V": -232.7, "PW6B95-D3(BJ)": -211.5, "PBE0-D3(BJ)": -197.8, "r²SCAN-D4": -157.3, "CCSD(T)": -221.2, "range": "75.4 kJ/mol, 37% of their mean size", "signs": "agree"}, "of_which_zero_point_kJ_mol": -1.0, "reaction_entropy_at_298_K_J_mol_K": 25.1, "ωB97M-V_reaction_free_energy_at_1_bar_kJ_mol": {"100 °C": -241.8, "200 °C": -243.9, "300 °C": -245.9, "400 °C": -247.8}, "paths": [{"whole_spin": "doublet", "tries": 248, "path": "The lowest that one search found. A lower one may exist.", "another_search": "Those tries were in two searches, of which the other gave a path that DFT didn't confirm whole.", "stages": [{"saddle_between": "the reactants' complex and an intermediate with both the old and the new bonds, by descents in DFT", "imaginary_mode_cm-1": "581i", "enthalpy_over_the_free_reactants_at_298_K_kJ_mol": {"ωB97M-V": -9.1, "PW6B95-D3(BJ)": -24.9, "PBE0-D3(BJ)": -15.4, "r²SCAN-D4": -22.7, "range": "15.8 kJ/mol, 88% of their mean size", "signs": "agree"}, "of_which_zero_point_kJ_mol": 0.1, "entropy_at_298_K_J_mol_K": -165.6, "parting": ["Mo–F 1.88 Å, order 0.74"], "forming": ["Si–F 2.56 Å, order 0.11"], "other_bonds_between_the_two": ["Mo–Si 3.47 Å, order 0.19", "Mo–Cl 3.21 Å, order 0.18"], "charge_on_the_first_reactants_atoms_e": -0.15, "spin_on_them": 0.34, "structure_Å": "Mo 0.00 0.00 0.00; F -1.46 1.12 -0.11; F 1.66 -0.57 -0.68; F 0.99 1.50 0.54; F -0.79 -0.99 -1.34; O -0.20 -0.86 1.37; Cl 3.30 3.53 -0.79; Si 2.72 1.67 -1.35; Cl 1.01 1.77 -2.48; Cl 4.19 0.76 -2.40"}], "lowest_complexes_found": [{"what": "the products' complex", "enthalpy_over_the_free_reactants_at_298_K_kJ_mol": {"ωB97M-V": -273.1, "PW6B95-D3(BJ)": -251.9, "PBE0-D3(BJ)": -234.2, "r²SCAN-D4": -199.0, "range": "74.1 kJ/mol, 31% of their mean size", "signs": "agree"}, "entropy_at_298_K_J_mol_K": -146.2, "parting": ["Mo–F 2.32 Å, order 0.15"], "forming": ["Si–F 1.63 Å, order 0.93"], "charge_on_the_first_reactants_atoms_e": -0.29, "spin_on_them": 1.0}, {"what": "the reactants' complex", "enthalpy_over_the_free_reactants_at_298_K_kJ_mol": {"ωB97M-V": -21.2, "PW6B95-D3(BJ)": -22.0, "PBE0-D3(BJ)": -17.8, "r²SCAN-D4": -19.9, "range": "4.2 kJ/mol, 21% of their mean size", "signs": "agree"}, "entropy_at_298_K_J_mol_K": -146.2, "parting": ["Mo–F 1.85 Å, order 0.84"], "forming": ["Si–F 2.97 Å, order 0.02"], "other_bonds_between_the_two": ["Mo–Cl 2.99 Å, order 0.26"], "charge_on_the_first_reactants_atoms_e": -0.09, "spin_on_them": 0.02}]}], "rates": {"°C": [100, 200, 300, 400], "log10_rate_constant_cm3_per_molecule_and_s": {"ωB97M-V": [-13.9, -14.1, -14.2, -14.3], "PW6B95-D3(BJ)": [-11.7, -12.4, -12.8, -13.1], "PBE0-D3(BJ)": [-13.0, -13.4, -13.7, -13.8], "r²SCAN-D4": [-12.0, -12.6, -13.0, -13.2], "range": [2.2, 1.7, 1.4, 1.2]}, "ωB97M-V_log10_chance_per_collision": [-4.3, -4.6, -4.7, -4.8], "ωB97M-V_limited_at_300_°C_by": "a saddle", "ωB97M-V_tunnelling_factor_at_the_highest_saddle": [1.0, 1.0, 1.0, 1.0]}, "doubts": ["Some of these results are doubtful; see the notes after them."], "notes_on_the_results": {"doubts": ["In DFT the doublet path stops at an intermediate, and the rest of the way wasn't followed, so a higher saddle may have been missed.", "Its highest saddle lies below the free reactants in electronic energy, where transition-state theory overstates the rate. No barrier was sought on the way into the complex before it."]}, "run_times": ["search over shapes, conformers and spins, with the learned potential OrbMol-v2, 4 runs (4 to 6 atoms): 13 to 22 s each on 4 vCPUs (AMD EPYC).", "ωB97X-D3(BJ) relaxations and vibrations, and single points in four functionals, in PySCF, 2 runs (5 to 6 atoms): 98 to 175 s each on 8 vCPUs (AMD EPYC).", "ωB97X-D3(BJ) relaxations and vibrations, and single points in four functionals, in PySCF (4 atoms): 217 s on 4 vCPUs (AMD EPYC).", "ωB97X-D3(BJ) relaxations and vibrations, and single points in four functionals, in PySCF (5 atoms): 422 s on 16 vCPUs (AMD EPYC).", "search for a reaction's path, with the learned potential OrbMol-v2, 2 runs (10 atoms): 361 s each on 16 vCPUs (AMD EPYC).", "ωB97X-D3(BJ) saddle search and vibrations, and single points in four functionals, in PySCF (10 atoms): 6,241 s on 16 vCPUs (AMD EPYC).", "ωB97X-D3(BJ) relaxation of a complex, its vibrations, and single points in four functionals, in PySCF, 4 runs (10 atoms): 1,793 to 2,409 s each on 16 vCPUs (AMD EPYC, Intel Xeon).", "ωB97X-D3(BJ) single points along a path, and a saddle search from its top, in PySCF (10 atoms): 4,365 s on 16 vCPUs (AMD EPYC).", "CCSD(T) in a triple-zeta basis, and MP2 in that and a quadruple-zeta one, in PySCF, 4 runs (4 to 6 atoms): 212 to 1,350 s each on 8 vCPUs (AMD EPYC)."]}